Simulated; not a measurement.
{"film": "amorphous In–Ga oxide (In:Ga = 3:1)", "defect": "a doubly ionised oxygen vacancy", "series": "Oxygen vacancies in whole cells of amorphous In–Ga–Zn oxides, from film to film", "method": "Plane-wave PAW DFT in our DFT code, at the one k-point (¼, ¼, ¼) and at the film's own fixed lattice. r²SCAN found the structures, with the middle of a smooth cutoff at 330 eV in the searches and then at 540 eV. HSE06, DD-PBE0 and HISS are single points at those structures, at 510 eV. DD-PBE0 has 1/ε∞ = 0.255 of exact exchange, by the film's calculated ε∞, and HISS is a double range-separated hybrid. An even number of electrons was relaxed without spin, and then tested for a lower magnetic state in r²SCAN, but not in the hybrids. \"HSE06, relaxed\" has each structure converged again in HSE06. The search alone was at the k-point (½, ½, ½). A site is named by the metals about its O in the perfect film. A vacancy's site is the O's place that is left over when all O are matched to those by the least movement. The vacancy was relaxed at every O, and again with each near O halfway into it. Further starts came from a learned potential, which relaxed nine hard shakes at every O, and annealed the 16 lowest sites for 16 ps at up to 900 K. The neutral vacancy was relaxed at every O and about the lowest ionised forms, with metals drawn together, but had no anneal of its own, which may raise the level. A neutral form counts only if it keeps its electrons, though one that gives them to the conduction band may lie lower. A minimum or a hop wasn't kept if its atoms that move over 0.5 Å (16 or more, for a neutral form) form a chain across the cell, and so join their own images. A glass can relax for good when it's disturbed. So at low or limiting minima the defect was undone and the film relaxed, and any gain of over 0.05 eV was added back there, and at each minimum that is nearer to that film than to the first. That test can miss a gain, so a low site may still owe some of its depth to one. It can also find a gain that a form hadn't taken, which puts that form too high. A vacancy's O was put back in its own place and in other holes, 24 of them for the lowest sites. Hops between those minima were then tried in rounds, the likeliest to carry the flow first, by nudged elastic bands, and each saddle was converged and relaxed down both sides. It gets the lesser of their gains, and lies no lower than either. A converged elastic band also joins its own ends, at its top, and a low one that failed to was run longer, with twice the images. A band can step over a narrow saddle or a gain, or pass through a minimum or a hop that spans the cell, and so may join its ends too low. A minimum's chain across the cell was counted from the first film. But once the search had ended, up to two refused minima of charge +2 were tested further, if they lay over 0.05 eV under the lowest and had no chain as counted from a film that had relaxed for good. Each was kept if it stayed that low after more tests for a gain, and also after allowing for its change against plain vacancies in a cell four times as large. A gain that those tests found was also added back at any kept minimum that is nearer to its film than to every earlier one. The long-range barrier is the top of the lowest way that was found from a site to its own periodic image, over the cell's lowest site, without the zero-point energy. The diffusivity D is that of one defect in equilibrium on the whole periodic network, as the mean of three axes. The search aims at the lowest way in any direction, so D is often that of one channel, which repeats from cell to cell. Rates are from harmonic transition-state theory with quantum modes and no thermal expansion, times Skodje and Truhlar's tunnelling factor for a parabolic barrier. A prefactor is one saddle's rate divided by exp(−barrier/kT), so it includes the zero-point energy, which the barrier leaves out. Every method's rate has r²SCAN's prefactor, in which any other mode within 15 cm⁻¹ of zero counts as 15. The modes are the whole cell's, at the search's settings. A site's share of the time includes its vibrations' free energy, and a rate from the lowest site counts only for that site's share. Only the sites and saddles that matter most were converged at 540 eV, and have their own hybrids and modes. The rest keep the search's energies, moved as those moved on average, though a hybrid can reorder them by a few tenths of an eV. A linear fit of ours, of the hybrids' energies to interatomic distances, then picked any further minima of charge +2 that a hybrid might put under the lowest, and up to three of those were converged too. One was passed over if it lay in another relaxed film, or if its own or a neighbour's undoing showed a gain in r²SCAN, or by that fit one of over half its depth in a hybrid. No value is the fit's. It also picked saddles to converge, where their assumed heights made a hybrid's way across seem too low or too high. A step's free energy is never taken as lower than that of either end. Where unconverged minima more than halved D in that way, the weightiest were converged too. A missed hop would make D too low, and a missed deeper site too high. A real film also has rarer and deeper sites than one cell, and other defects that trap, so fewer defects should move more slowly there. A formation energy has the Fermi level at the same method's conduction edge, with the atoms at rest, counts O from ½O₂ and H from ½H₂, and has Kumagai and Oba's correction for a charge's images, as the mean over the cell's converged structures at that charge. The level is the Fermi level at which the lowest forms that were found at the two charges tie, wherever they lie in the cell. It's counted from that edge, so one in the gap is negative. D is the vacancy's, as the net flow of O that it carries, and not a tracer's. D at the edge is for the Fermi level at the conduction edge, if the ionised vacancy freely becomes the cell's lowest neutral one, which is assumed not to move. That one's hops would raise it, and a lower neutral form would lower it. It leaves out the charge +1, and the change in vibrations between those two. In, Ga and Zn count as bonded to O within 2.65, 2.35 and 2.5 Å, and to H within 2.45, 2.2 and 2.25. A bond to O is broken or made if it passes that by 0.15 Å on both sides.", "film's_making": "The film is modelled by 8 cubic, periodic and stoichiometric cells of 180 atoms, with no surface and no hydrogen of their own. A learned potential cooled each from a melt, at 10 K/ps from 1,900 to 700 K, at no pressure. r²SCAN relaxed the cells to zero pressure, though a cube keeps a shear stress of about 1 GPa, and aged them: it put a vacancy (neutral, and +2) or a proton at each O, or a hydride beside each metal atom, relaxed, undid that and relaxed again, and kept any form that was over 0.04 eV lower with no O–O or metal–metal bond. A wider search can still find lower ones. A sputtered or ALD film isn't made so, and its structure may differ.", "known_errors": "An ionised vacancy's change fills much of so small a cell, so one cell's figures are rough. In six cells of different compositions, r²SCAN's search went on with more starts at every O, about 65% more hops and a longer anneal at 1,000 K. That found a lower way across in three, by 0.10 to 0.32 eV, and moved the barrier by 0.13 eV (root mean square; 9%) and D at 300 °C by 0.9 of a decade. In 12 cells the lowest site and the two weightiest saddles were converged again in a cell eight times as large, in r²SCAN at the lower cutoff and with no new search. The heights of 19 saddles moved by 0.27 eV (root mean square; 19% of the mean barrier), and by up to 0.8, while 5 didn't converge. None of those cells was of lowered density. A minimum that is nearer to several relaxed films than to the first takes the greatest of their gains, which may be too much. At the search's own sites every method takes r²SCAN's gain, which the lowest has in about a third of the cells. Some of a site's depth in a hybrid may be a gain of the film's that r²SCAN lacks. The remaining tests were of single hops in such films. At the full cutoff and with opposite finite differences, 12 hops' r²SCAN prefactors moved by 0.08 of a decade (root mean square; 20%), but the harmonic approximation itself wasn't tested. At the same structures, 31 r²SCAN barriers differed in VASP by 0.05 eV (root mean square; 6%). Against the RPA at the same structures, 36 barriers of defects with H were on average 12% lower in r²SCAN, and 7 to 8% in HSE06 and DD-PBE0, while HISS's scattered by 12%. For 24 of bare vacancies, the root mean square difference was 5% in HSE06 and DD-PBE0, 10% in r²SCAN and 14% in HISS.", "lab_check": "We found no measured barrier or rate that is known to be this defect's, so these values are unchecked. Models of films' anneals and transistors' drift that were built on like calculations have missed their tests against measurements.", "cell": {"name": "cell 5", "atoms": "In54 Ga18 O108", "side_Å": 13.21, "film's_density_g/cm³": 6.51, "defects_per_cm³": "4e+20"}, "search": "781 relaxations and 630 tried hops gave 436 minima and 310 saddles that were kept. Of those, 7 sites and 10 tops were converged at 540 eV and kept, which in r²SCAN at 300 °C have 99% of the defect's time and 73% of the resistance. The main ones are given.", "lowest_sites": [{"site": "O 90 (In4)", "film's_change": {"furthest_move": "O by 1.27 Å", "move_over_0.5_Å": "2 O", "bonds_broken": "1 In–O", "bonds_made": "1 In–O"}, "over_the_lowest_eV": {"r²SCAN": 0.0, "HSE06": 0.0, "DD-PBE0": 0.0, "HISS": 0.0, "HSE06, relaxed": 0.0}, "share_of_the_defect's_time_in_r²SCAN": {"100 °C": "11%", "400 °C": "7%"}, "notes": ["Here or in a minimum beside it the film itself has relaxed for good, for which 0.10 eV, from the search, was added to every method's energy."]}, {"site": "O 171 (InGa2)", "film's_change": {"furthest_move": "O by 2.05 Å", "move_over_0.5_Å": "12 O and 1 In", "bonds_broken": "10 In–O", "bonds_made": "12 In–O and 2 Ga–O"}, "over_the_lowest_eV": {"r²SCAN": 0.04, "HSE06": 0.17, "DD-PBE0": 0.17, "HISS": 0.3, "HSE06, relaxed": 0.18}, "share_of_the_defect's_time_in_r²SCAN": {"100 °C": "74%", "400 °C": "68%"}, "notes": ["Here or in a minimum beside it the film itself has relaxed for good, for which 0.19 eV, from the search, was added to every method's energy."]}], "lowest_way_across_in_r²SCAN": {"steps": 20, "sites": "O 86 (In2Ga), O 163 (In2Ga), O 171 (InGa2), O 172 (In3), O 173 (In2Ga), O 171 (InGa2), O 173 (In2Ga), O 90 (In4), O 144 (In4), O 86 (In2Ga), O 122 (InGa2), O 86 (In2Ga)"}, "limiting_steps": [{"step": "O moves into the vacancy", "top": "a saddle", "sites": ["In4", "In3Ga"], "O_moves_Å": 2.61, "film's_change": {"furthest_move": "O by 2.69 Å", "move_over_0.5_Å": "5 O and 1 In", "bonds_broken": "7 In–O and 1 Ga–O", "bonds_made": "5 In–O"}, "moving_O's_metals": "In at 2.05 Å (6 O), In at 2.14 Å (6 O), In at 2.19 Å (7 O), In at 2.57 Å (6 O)", "imaginary_wavenumber_cm⁻¹": 112, "over_the_lowest_site_eV": {"r²SCAN": 1.38, "HSE06": 1.52, "DD-PBE0": 1.52, "HSE06, relaxed": 1.54}, "prefactor_from_r²SCAN's_lowest_site_THz": {"100 °C": 120.0, "200 °C": 110.0, "300 °C": 100.0, "400 °C": 98.0}, "share_of_the_network's_resistance_in_r²SCAN": {"100 °C": "30%", "400 °C": "34%"}, "sets_the_barrier_in": ["HSE06", "DD-PBE0", "HISS", "HSE06, relaxed"]}, {"step": "O moves into the vacancy", "top": "a saddle", "sites": ["InGa2", "In2Ga"], "O_moves_Å": 1.71, "film's_change": {"furthest_move": "O by 1.93 Å", "move_over_0.5_Å": "4 O", "bonds_broken": "8 In–O", "bonds_made": "6 In–O"}, "moving_O's_metals": "In at 2.11 Å (6 O), In at 2.22 Å (6 O), In at 2.29 Å (6 O), In at 2.60 Å (6 O)", "imaginary_wavenumber_cm⁻¹": 86, "over_the_lowest_site_eV": {"r²SCAN": 1.43, "HSE06": 1.61, "DD-PBE0": 1.63, "HSE06, relaxed": 1.63}, "prefactor_from_r²SCAN's_lowest_site_THz": {"100 °C": 210.0, "200 °C": 170.0, "300 °C": 150.0, "400 °C": 140.0}, "share_of_the_network's_resistance_in_r²SCAN": {"100 °C": "28%", "400 °C": "12%"}, "sets_the_barrier_in": ["r²SCAN"]}, {"step": "O moves into the vacancy", "top": "a saddle", "sites": ["In3Ga", "In2Ga"], "O_moves_Å": 1.98, "film's_change": {"furthest_move": "O by 1.98 Å", "move_over_0.5_Å": "4 O and 3 In", "bonds_broken": "5 In–O", "bonds_made": "6 In–O"}, "moving_O's_metals": "Ga at 1.89 Å (5 O), In at 2.09 Å (5 O), In at 2.48 Å (6 O)", "imaginary_wavenumber_cm⁻¹": 87, "over_the_lowest_site_eV": {"r²SCAN": 1.49, "HSE06": 1.72, "DD-PBE0": 1.73, "HISS": 2.01, "HSE06, relaxed": 1.7}, "prefactor_from_r²SCAN's_lowest_site_THz": {"100 °C": 2000.0, "200 °C": 1700.0, "300 °C": 1600.0, "400 °C": 1500.0}, "share_of_the_network's_resistance_in_r²SCAN": {"100 °C": "12%", "400 °C": "4%"}}], "long-range_barrier_eV": {"r²SCAN": 1.43, "HSE06": 1.52, "DD-PBE0": 1.52, "HISS": 1.66, "HSE06, relaxed": 1.54}, "its_range_across_methods": {"eV": 0.24, "percent_of_their_mean": 15}, "that_barrier_plus_the_lowest_site's_formation_energy_eV": {"r²SCAN": 2.43, "HSE06": 2.41, "DD-PBE0": 3.07, "HISS": 3.37, "HSE06, relaxed": 2.48}, "plainly_relaxed_vacancies_over_the_lowest_site_in_r²SCAN_eV": {"least": 0.0, "median": 1.75}, "level_(+2/0)_between_the_lowest_forms,_from_the_conduction_edge_eV": {"r²SCAN": 0.74, "HSE06": 0.69, "DD-PBE0": 0.37, "HISS": 0.48, "HSE06, relaxed": 0.66}, "diffusivity": {"100 °C": {"log10_of_D_in_cm²/s": {"r²SCAN": -19.9, "HSE06": -21.2, "DD-PBE0": -21.2, "HISS": -22.8, "HSE06, relaxed": -21.4}, "range_in_decades": 2.9, "log10_of_D_at_the_edge": "the same"}, "200 °C": {"log10_of_D_in_cm²/s": {"r²SCAN": -16.0, "HSE06": -17.0, "DD-PBE0": -17.0, "HISS": -18.1, "HSE06, relaxed": -17.2}, "range_in_decades": 2.2, "log10_of_D_at_the_edge": "the same"}, "300 °C": {"log10_of_D_in_cm²/s": {"r²SCAN": -13.5, "HSE06": -14.3, "DD-PBE0": -14.3, "HISS": -15.1, "HSE06, relaxed": -14.4}, "range_in_decades": 1.7, "log10_of_D_at_the_edge": "the same"}, "400 °C": {"log10_of_D_in_cm²/s": {"r²SCAN": -11.7, "HSE06": -12.4, "DD-PBE0": -12.4, "HISS": -13.1, "HSE06, relaxed": -12.5}, "range_in_decades": 1.4, "log10_of_D_at_the_edge": "the same"}}, "Arrhenius_fit_of_D": {"activation_energy_eV": {"r²SCAN": 1.35, "HSE06": 1.46, "DD-PBE0": 1.46, "HISS": 1.62, "HSE06, relaxed": 1.49}, "log10_of_D0_in_cm²/s": {"r²SCAN": -1.5, "HSE06": -1.4, "DD-PBE0": -1.5, "HISS": -0.9, "HSE06, relaxed": -1.3}}, "notes": ["The defect was undone at 51 minima of charge +2, and gains of up to 0.19 eV were added back at 46 of all 436. Without that, r²SCAN's barrier in the search would be 1.61 eV and not 1.43.", "At 1 of the converged sites and tops the run in relaxed HSE06 failed or moved away, so the HSE06 single point stands in, plus the others' mean change on relaxing.", "In r²SCAN the level rests on a shallow neutral vacancy, whose electrons the band would probably take in a larger cell."], "run_times": ["rough r²SCAN relaxations of a search, in our DFT code, 202 runs (180 atoms): 66 to 3,360 s each on 4 vCPUs (AMD EPYC, Intel Xeon).", "rough r²SCAN searches for saddles, from guesses or nudged elastic bands, with their descents, in our DFT code, 420 runs (179 atoms): 126 to 5,905 s each on 4 vCPUs (AMD EPYC, Intel Xeon).", "rough r²SCAN nudged elastic bands with twice the images, and their saddles and descents, in our DFT code, 2 runs (179 atoms): 1,681 to 1,845 s each on 8 vCPUs (Intel Xeon).", "r²SCAN relaxation and single point, in our DFT code, 7 runs (179 atoms): 288 to 1,081 s each on 8 vCPUs (AMD EPYC, Intel Xeon).", "single points in HSE06, DD-PBE0, HISS, with the search for lower states, in our DFT code, 17 runs (179 atoms): 39 to 67 s each on one H100.", "HSE06 relaxation and single point, in our DFT code, 7 runs (179 atoms): 23 to 32 s each on one H100.", "the whole cell's rough r²SCAN force constants, by finite differences, in our DFT code, 17 runs (179 atoms): 138 to 195 s each on one H100.", "r²SCAN saddle search and single point, in our DFT code, 10 runs (179 atoms): 235 to 395 s each on 8 vCPUs (AMD EPYC, Intel Xeon).", "HSE06 saddle search and single point, in our DFT code, 10 runs (179 atoms): 32 to 59 s each on one H100.", "the molecule O₂ in each method, in our DFT code (2 atoms): 43 s on one H200."]}